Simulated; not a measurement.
{"formula": "K2NaAsO4", "space_group": "P2_1/m", "property": "orbital make-up of the electronic states", "method": {"name": "r²SCAN, with Löwdin's projections of the states", "program": "our DFT code", "known_error": "In our tests on 61 crystals, our DFT code and VASP agreed within 0.05 eV on a centre and 1 point on a share nine times in ten, but another choice of orbitals often changes a share by 10 to 60% of itself, and typically moves a centre by 0.1 eV, or by 0.3 for an early metal's d and 0.7 for a metal's p."}, "notes": ["Our DFT code projects the states on free atoms' orbitals, made orthogonal by Löwdin's method, and our own script averages over energy, so counts and shares are approximate.", "A shell's centre is the mean energy of the middle 80% of its filled states, over all its element's atoms, and its marks are the means around their 10% and 90% points. Its count includes its share of the bonds, so a formally empty shell has one too.", "What a shell has below the lowest energy that is counted, as in the 2s bands of N, O and F, is left out, so its count can be short.", "Energies are from the valence-band top, and states are counted down to −12 eV, or −17 for K 3p and As 4s. A shell may have gaps between its marks, so its centre is a mean and needn't be a level. Weight in a distant band can pull a mark far out, and the centre too.", "The shares of the highest filled and the lowest empty state are means over any states that are degenerate with them. Those within 0.3 eV can differ, since a flatter band nearby can outweigh that state.", "The remaining notes are on the crystal's structure and ground state.", "The gap in r²SCAN is typically 20 to 30% too narrow, by our tests."], "caution": "Some of these results are doubtful; see the notes after them.", "structure": {"cell": {"a": 5.877, "b": 5.889, "c": 7.556, "beta": 92.73}, "sites": [["K", "2e", 0.107, 0.25, 0.1707], ["K", "2e", 0.6852, 0.25, 0.4816], ["Na", "2e", 0.6135, 0.25, 0.9668], ["As", "2e", 0.188, 0.25, 0.7346], ["O", "2e", 0.2021, 0.25, 0.5119], ["O", "2e", 0.9159, 0.25, 0.7991], ["O", "4f", 0.3237, 0.0185, 0.8225]], "relaxed_in": "r²SCAN", "starting_structure": "a guess, made by putting other elements into another crystal's structure, and relaxing or resizing it with learned potentials"}, "values": {"filled_shells": {"K 3p": {"electrons_per_atom": 6.0, "centre_eV": -11.62, "lower_mark_eV": -11.9, "upper_mark_eV": -11.3}, "As 4s": {"electrons_per_atom": 0.5, "centre_eV": -7.23, "lower_mark_eV": -7.3, "upper_mark_eV": -7.2}, "As 4p": {"electrons_per_atom": 1.2, "centre_eV": -3.75, "lower_mark_eV": -4.0, "upper_mark_eV": -3.1}, "O 2p": {"electrons_per_atom": 5.1, "centre_eV": -1.47, "lower_mark_eV": -4.4, "upper_mark_eV": -0.2}}, "shares_within_0.3_eV_of_the_valence_band_top_percent": {"O 2p": 98, "the rest": 2}, "shares_within_0.3_eV_of_the_conduction_band_bottom_percent": {"O 2p": 10, "As 4s": 6, "the rest": 84}, "shares_of_the_highest_filled_state_percent": {"O 2p": 99, "the rest": 1}, "shares_of_the_lowest_empty_state_percent": {"O 2p": 8, "As 4s": 5, "the rest": 87}}, "ground_state": {"method": "r²SCAN", "program": "our DFT code", "energy_above_hull_meV_per_atom": 0, "magnetic_order": "none"}, "notes_on_the_results": {"notes": ["The highest energy at which K 3p holds most of the states is −11.26 eV, and the next band begins 3.80 eV above that.", "The rest of the states lies in shells that aren't named, such as most elements' outer s, or in no orbital, as between the atoms. At the conduction-band bottom it is so large that the named shells are a poor description. Most metals' empty p shells aren't projected on, so their neighbours' counts and shares take in part of that weight."]}, "run_times": {"this_property": ["Our DFT code, r²SCAN single point with density of states (16 atoms, 100 k-points, 800-point k-mesh for the density of states): 51 s on 16 vCPUs (Intel Xeon)."]}}